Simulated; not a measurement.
{"material": "P6₃/mmc Pr(0001) on C2/m Zn₂V₂O₇(021)", "family": "metals on semiconductors and insulators", "design": {"substrate": "Zn2V2O7", "film": "Pr", "fit": 1}, "method": "One abrupt interface between two stoichiometric slabs in vacuum, at 0 K, with the film strained to the substrate. Indices are on the axes of each space group's standard setting. Each crystal was relaxed beforehand in r²SCAN+rVV10 in VASP. The learned potential PET-MAD ranked its faces and endings, and with D3 chose the arrangement, and but for magnetic metals and some other magnets set the film's thinning and inner displacements and each slab's far face, which DFT holds as they are. r²SCAN+rVV10 in our DFT code (PAW, 480 eV, dipole correction) relaxed up to 6 Å on each side of the interface, and the same atoms of each slab alone, for up to three pairs of endings. The values are those of the pair with the highest work of separation less the cost of its two cuts, which is the potential's less what the bare slabs gain in DFT. Band edges are those of the unstrained bulk crystals in HSE06, plus any spin–orbit shift from r²SCAN in VASP, lined up by the atoms' potentials in each slab's middle, and followed to the interface along any field there.", "check_against_measurements": {"summary": "The barriers were compared with published measurements on 249 pairs, whatever face was measured and with a pair's two barriers related by its measured gap, and were 0.45 eV off for electrons and 0.53 for holes (root mean square), with the largest misses on wide gaps. Their differences between two substrates under one metal beat predicting none, though for electrons only narrowly without the gaps of over 5 eV, but those between two metals on one substrate didn't: they were 0.44 eV off against 0.38, though 70% of those measured at 0.2 eV or more had the right sign. The works were compared with those of 62 pairs, mostly from liquid drops on ceramics or glass and then raised by 28% (the median by which the solid metals' calculated surface energies exceed their liquids' measured surface tensions), and were 0.76 J/m² too high on average, most of all on nitrides, SiC and diamond, and their differences were worse than predicting none (1.04 against 0.54 J/m²). The dipole is unchecked. Where two metals' barriers were calculated to differ by 0.65 eV or more, the measured difference was typically a third of that, so a ranking of metals is the calculation's, and may not hold in real contacts. The 25 electron barriers that were calculated at 0.6 eV or less, with 1.5 eV or more for holes, were 0.5 eV too low on average. About a fifth of the library was added after this comparison: most of its magnets, ordered alloys and semimetals, every crystal of over 24 atoms, and those with Pr, Nd or a noble gas. Eleven electron barriers with those metals, seven of them Cr's, were then 0.77 eV off, or 0.43 without Cr on BN, which was 2.2 eV too low. Three more were stopped unfinished.", "properties": {"electron barrier": {"bar": "missed, with an error in a change of substrate of 0.63 eV, against a bar of 0.40 and 1.31 for predicting no change", "least_change_taken_as_resolved": "0.65 eV"}, "hole barrier": {"bar": "missed, with an error in a change of substrate of 0.80 eV, against a bar of 0.40 and 1.71 for predicting no change", "least_change_taken_as_resolved": "0.8 eV"}}, "failed": {"a barrier's change between two metals on one substrate": "an error of 0.44 eV, against a bar of 0.40 and 0.38 for predicting no change", "work of separation": "an error in a change of 1.04 J/m², against a bar of 0.45 and 0.54 for predicting no change"}}, "known_limit": "Against measurements of liquid metals on crystals with a gap, this method's works of separation did worse than predicting no change. They are those of ideal, clean faces, and can be many times the measured ones, above all on diamond, SiC and nitrides.", "warnings": ["The 4f electrons of Pr are held in the core, as for a trivalent atom, by pslibrary's PAW files with an added f projector that was set by agreement with VASP.", "Nothing tests how far the two crystals would react in time, or whether this interface could be grown. Other faces, endings or oxygen contents can give very different values."], "caution": "Some of these results are doubtful; see the notes after them.", "substrate": {"formula": "Zn2V2O7", "space_group": "C2/m", "lattice_lengths_A": [6.448, 8.465, 4.968], "face": "(021)", "cells_in_the_ending": 1, "outer_planes_before_relaxing": "O, O at 1.3 Å, ZnVO at 1.7 Å, O₂ at 2.1 Å", "on_the_relaxed_bare_face": "each element's outermost atom lies at a depth of 0.0 Å for O, 1.5 Å for V and 1.8 Å for Zn", "hse06_gap_eV": 3.45, "r2scan_rvv10_gap_without_spin_orbit_coupling_eV": 2.27, "spin_orbit_coupling_included": true, "bare_ionisation_energy_eV": 8.78, "bare_electron_affinity_eV": 5.33}, "film": {"formula": "Pr", "space_group": "P6_3/mmc", "lattice_lengths_A": [3.727, 3.727, 11.948], "face": "(0001)", "cells_in_the_ending": 1, "outer_planes_before_relaxing": "Pr, Pr at 3.0 Å", "note": "The lattice lengths are the unstrained crystal's, and the bare levels the strained film's.", "bare_work_function_eV": 3.38}, "fit": "7 cells of Pr(0001) on 2 of Zn₂V₂O₇(021), with [1-100] along [100], in 82.7 Å² and 160 atoms; the film is strained by +2.4% and −4.1% in the plane and +0.9% along its normal", "values": {"electron_barrier_eV": 0.32, "hole_barrier_eV": 3.13, "work_of_separation_J_per_m2": 2.99, "shortest_distance_across_A": 2.3, "interface_dipole_eV": -2.27}, "standard_errors": {"electron_barrier_eV": 0.2, "hole_barrier_eV": 0.2, "interface_dipole_eV": 0.2}, "definitions": {"electron_barrier_eV": "The substrate's conduction edge less the Fermi level.", "hole_barrier_eV": "The Fermi level less the substrate's valence edge.", "work_of_separation_J_per_m2": "The energy to part the interface into two relaxed slabs, with the film still strained.", "shortest_distance_across_A": "The shortest distance between an atom of the substrate and one of the film.", "interface_dipole_eV": "How far joining raises the film's levels against the substrate's, from where a common vacuum level puts them.", "standard_errors": "Rough allowances for tied endings, a field in a slab, charge in r²SCAN's bands or a semimetal's gap on the k-mesh. They aren't statistical, and leave out the method's own error."}, "search": ["the learned potential PET-MAD, with D3's dispersion, relaxed 32 placings, and has a work of separation of 2.99 J/m² for this one", "Zn₂V₂O₇ ends, before relaxing and in one cell of its face, in O, O at 1.3 Å, ZnVO at 1.7 Å, O₂ at 2.1 Å", "Pr ends, before relaxing and in one cell of its face, in Pr, Pr at 3.0 Å", "the potential has no spin, and was given La in place of Pr"], "other_endings": [], "bonding": "shortest distance across 2.30 Å (Pr–O, the film's atom first); contacts within 1.17 times their covalent radii and 0.7 Å of both atoms' shortest: Pr–O 24.2 per nm² at 2.30–2.77 Å, Pr–Zn 1.2 per nm² at 2.98 Å", "structure": {"cell_A": [[6.448, 0.0, 0.0], [2.405, 12.829, 0.0], [0.0, 0.0, 43.2]], "symbols": "O O Zn V O O O V Zn O O O O Zn V O O O V Zn O O O O Zn V O O O V Zn O O O O Zn V O O O V Zn O O O O Zn V O O O V Zn O O O O Zn V O O O V Zn O O O O Zn V O O O V Zn O O O O Zn V O O O V Zn O O O O Zn V O O O V Zn O O O O Zn V O O O V Zn O O O O Zn V O O O V Zn O O O O Zn V O O O V Zn O O Pr Pr Pr Pr Pr Pr Pr Pr Pr Pr Pr Pr Pr Pr Pr Pr Pr Pr Pr Pr Pr Pr Pr Pr Pr Pr Pr Pr", "substrate_atoms": 132, "positions_from_the_learned_potential_A": [[3.03, 5.71, 6.97], [0.9, 4.73, 8.37], [1.15, 2.75, 8.78], [2.86, 5.23, 8.46], [1.68, 0.93, 8.42], [4.65, 5.16, 9.02], [2.96, 3.38, 8.73], [6.18, 5.83, 9.12], [4.2, 2.13, 9.33], [4.43, 0.21, 9.48], [6.05, 2.64, 9.94], [6.49, 5.94, 10.82], [3.97, 2.12, 11.39], [3.96, 0.01, 11.5], [6.18, 2.53, 11.68], [3.25, 4.93, 11.88], [1.44, 2.94, 11.86], [6.14, 0.97, 12.25], [3.08, 3.3, 12.33], [5.3, 5.78, 12.4], [5.49, 3.75, 12.72], [2.84, 0.04, 13.19], [3.22, 3.06, 14.0], [5.09, 5.76, 14.47], [5.25, 3.71, 14.78], [7.39, 6.2, 14.86], [6.45, 2.15, 15.03], [4.64, 0.15, 15.18], [7.27, 4.57, 15.33], [6.32, 0.52, 15.5], [2.02, 3.01, 15.58], [2.17, 0.96, 15.89], [4.04, 3.66, 16.37], [6.45, 0.26, 17.18], [1.87, 2.96, 17.65], [2.02, 0.92, 17.96], [4.17, 3.41, 18.04], [1.2, 5.77, 18.21], [5.85, 3.77, 18.36], [4.04, 1.78, 18.51], [1.08, 4.14, 18.68], [5.25, 0.22, 18.76], [3.38, 4.58, 19.07], [0.82, 0.87, 19.55], [1.2, 3.89, 20.36], [5.27, 0.05, 21.11], [3.26, 4.53, 21.05], [0.92, 0.58, 21.22], [4.45, 2.85, 21.38], [2.7, 0.79, 21.58], [5.14, 5.42, 21.65], [4.28, 1.27, 21.98], [6.28, 3.81, 21.72], [0.38, 1.89, 22.21], [2.27, 4.39, 22.7], [4.52, 1.29, 23.76], [6.33, 3.92, 23.85], [6.42, 1.98, 24.11], [1.95, 4.36, 24.32], [0.75, 0.34, 24.87], [3.7, 4.6, 24.97], [1.8, 2.95, 25.52], [5.51, 5.02, 25.04], [4.03, 2.62, 25.49], [1.09, 5.74, 25.17], [5.76, 4.74, 26.86], [7.45, 12.13, 6.97], [5.32, 11.15, 8.37], [5.58, 9.17, 8.78], [7.28, 11.65, 8.46], [6.11, 7.35, 8.42], [2.63, 11.57, 9.02], [7.39, 9.8, 8.73], [4.16, 12.24, 9.12], [2.17, 8.54, 9.33], [2.41, 6.63, 9.48], [4.03, 9.06, 9.94], [4.47, 12.35, 10.82], [1.95, 8.53, 11.39], [1.94, 6.42, 11.5], [4.15, 8.94, 11.68], [7.67, 11.34, 11.88], [5.87, 9.36, 11.86], [4.12, 7.39, 12.25], [7.51, 9.72, 12.33], [3.28, 12.19, 12.4], [3.47, 10.16, 12.72], [7.27, 6.46, 13.19], [7.65, 9.47, 14.0], [3.07, 12.17, 14.47], [3.22, 10.13, 14.78], [5.37, 12.62, 14.86], [4.43, 8.56, 15.03], [2.62, 6.57, 15.18], [5.25, 10.99, 15.33], [4.3, 6.93, 15.5], [6.45, 9.42, 15.58], [6.6, 7.38, 15.89], [2.02, 10.08, 16.37], [4.43, 6.68, 17.18], [6.3, 9.38, 17.65], [6.45, 7.33, 17.96], [2.15, 9.82, 18.04], [5.63, 12.18, 18.21], [3.83, 10.19, 18.36], [2.02, 8.19, 18.51], [5.5, 10.55, 18.68], [3.22, 6.63, 18.76], [7.8, 11.0, 19.07], [5.25, 7.28, 19.55], [5.63, 10.3, 20.36], [2.82, 6.62, 20.82], [7.4, 10.87, 21.14], [5.34, 7.07, 21.23], [2.34, 9.51, 21.35], [6.93, 7.52, 21.76], [3.39, 11.79, 22.3], [2.28, 7.86, 21.87], [4.37, 10.07, 21.79], [4.34, 8.15, 22.21], [6.12, 10.63, 22.8], [2.18, 7.8, 23.68], [4.19, 10.13, 24.6], [3.53, 8.09, 25.03], [6.21, 10.6, 24.5], [5.17, 6.83, 24.98], [8.02, 11.05, 24.54], [6.52, 9.18, 25.76], [3.19, 11.53, 24.04], [6.96, 7.6, 24.59], [5.59, 11.95, 25.76], [2.95, 11.73, 27.53], [0.59, 2.87, 36.23], [4.86, 2.87, 33.44], [6.63, 6.44, 30.51], [5.05, 3.01, 28.4], [3.69, 4.7, 36.23], [1.51, 4.7, 33.44], [3.02, 8.14, 30.27], [1.69, 4.94, 27.32], [3.46, 8.36, 36.23], [7.73, 8.37, 33.44], [2.75, 11.93, 29.88], [7.97, 8.93, 27.69], [6.8, 6.53, 36.23], [4.62, 6.53, 33.44], [6.28, 9.87, 30.63], [4.91, 6.88, 27.58], [3.23, 12.03, 36.23], [7.49, 12.03, 33.44], [0.79, 2.6, 30.49], [7.64, 12.7, 26.28], [6.57, 10.2, 36.23], [4.39, 10.2, 33.44], [3.79, 0.71, 30.31], [4.64, 10.25, 27.11], [3.93, 1.03, 36.23], [1.75, 1.04, 33.44], [3.61, 4.57, 30.72], [1.88, 1.05, 26.87]], "relaxed_positions_A": [[3.03, 5.71, 6.97], [0.9, 4.73, 8.37], [1.15, 2.75, 8.78], [2.86, 5.23, 8.46], [1.68, 0.93, 8.42], [4.65, 5.16, 9.02], [2.96, 3.38, 8.73], [6.18, 5.83, 9.12], [4.2, 2.13, 9.33], [4.43, 0.21, 9.48], [6.05, 2.64, 9.94], [6.49, 5.94, 10.82], [3.97, 2.12, 11.39], [3.96, 0.01, 11.5], [6.18, 2.53, 11.68], [3.25, 4.93, 11.88], [1.44, 2.94, 11.86], [6.14, 0.97, 12.25], [3.08, 3.3, 12.33], [5.3, 5.78, 12.4], [5.49, 3.75, 12.72], [2.84, 0.04, 13.19], [3.22, 3.06, 14.0], [5.09, 5.76, 14.47], [5.25, 3.71, 14.78], [7.39, 6.2, 14.86], [6.45, 2.15, 15.03], [4.64, 0.15, 15.18], [7.27, 4.57, 15.33], [6.32, 0.52, 15.5], [2.02, 3.01, 15.58], [2.17, 0.96, 15.89], [4.04, 3.66, 16.37], [6.45, 0.26, 17.18], [1.87, 2.96, 17.65], [2.02, 0.92, 17.96], [4.17, 3.41, 18.04], [1.2, 5.77, 18.21], [5.85, 3.77, 18.36], [4.04, 1.78, 18.51], [1.08, 4.14, 18.68], [5.25, 0.22, 18.76], [3.38, 4.58, 19.07], [0.82, 0.87, 19.55], [1.2, 3.89, 20.36], [5.26, 0.08, 21.04], [3.32, 4.57, 21.06], [0.92, 0.63, 21.24], [4.51, 2.94, 21.29], [2.71, 0.92, 21.5], [5.18, 5.47, 21.69], [4.31, 1.34, 21.9], [6.31, 3.83, 21.75], [0.34, 1.87, 22.28], [2.24, 4.46, 22.66], [4.46, 1.38, 23.64], [6.36, 3.95, 23.83], [6.52, 2.01, 24.25], [1.97, 4.42, 24.28], [0.77, 0.29, 24.92], [3.73, 4.6, 24.88], [1.85, 2.91, 25.36], [5.5, 5.07, 24.97], [4.06, 2.51, 25.25], [1.12, 5.76, 25.24], [5.63, 4.67, 26.73], [7.45, 12.13, 6.97], [5.32, 11.15, 8.37], [5.58, 9.17, 8.78], [7.28, 11.65, 8.46], [6.11, 7.35, 8.42], [2.63, 11.57, 9.02], [7.39, 9.8, 8.73], [4.16, 12.24, 9.12], [2.17, 8.54, 9.33], [2.41, 6.63, 9.48], [4.03, 9.06, 9.94], [4.47, 12.35, 10.82], [1.95, 8.53, 11.39], [1.94, 6.42, 11.5], [4.15, 8.94, 11.68], [7.67, 11.34, 11.88], [5.87, 9.36, 11.86], [4.12, 7.39, 12.25], [7.51, 9.72, 12.33], [3.28, 12.19, 12.4], [3.47, 10.16, 12.72], [7.27, 6.46, 13.19], [7.65, 9.47, 14.0], [3.07, 12.17, 14.47], [3.22, 10.13, 14.78], [5.37, 12.62, 14.86], [4.43, 8.56, 15.03], [2.62, 6.57, 15.18], [5.25, 10.99, 15.33], [4.3, 6.93, 15.5], [6.45, 9.42, 15.58], [6.6, 7.38, 15.89], [2.02, 10.08, 16.37], [4.43, 6.68, 17.18], [6.3, 9.38, 17.65], [6.45, 7.33, 17.96], [2.15, 9.82, 18.04], [5.63, 12.18, 18.21], [3.83, 10.19, 18.36], [2.02, 8.19, 18.51], [5.5, 10.55, 18.68], [3.22, 6.63, 18.76], [7.8, 11.0, 19.07], [5.25, 7.28, 19.55], [5.63, 10.3, 20.36], [2.85, 6.63, 20.8], [7.39, 10.89, 21.19], [5.37, 7.12, 21.24], [2.37, 9.57, 21.38], [6.95, 7.6, 21.71], [3.4, 11.87, 22.29], [2.33, 7.89, 21.86], [4.37, 10.13, 21.81], [4.36, 8.19, 22.2], [6.1, 10.71, 22.83], [2.19, 7.79, 23.66], [4.18, 10.19, 24.61], [3.48, 8.12, 25.07], [6.18, 10.65, 24.55], [5.17, 6.85, 24.93], [8.01, 11.05, 24.59], [6.5, 9.2, 25.71], [3.14, 11.54, 24.03], [6.95, 7.61, 24.54], [5.64, 11.97, 25.83], [3.23, 11.99, 27.69], [0.82, 3.17, 36.38], [5.08, 3.17, 33.6], [6.69, 6.47, 30.49], [4.9, 2.98, 28.21], [3.92, 5.0, 36.38], [1.74, 5.0, 33.6], [3.37, 8.46, 30.71], [1.52, 4.76, 27.39], [3.69, 8.66, 36.38], [7.96, 8.67, 33.6], [2.98, 12.05, 29.99], [7.84, 8.56, 27.64], [7.03, 6.83, 36.38], [4.85, 6.83, 33.6], [6.44, 10.13, 30.5], [4.65, 6.67, 27.56], [3.46, 12.33, 36.38], [7.72, 12.33, 33.6], [0.89, 2.8, 30.48], [7.76, 12.6, 26.48], [6.8, 10.5, 36.38], [4.62, 10.5, 33.6], [3.81, 0.8, 30.56], [4.58, 10.23, 27.09], [4.16, 1.33, 36.38], [1.98, 1.34, 33.6], [3.54, 4.9, 30.68], [2.02, 1.04, 26.85]], "largest_force_eV_per_A": 0.041}, "notes_on_the_results": {"warnings": ["The Fermi level has reached r²SCAN's own conduction band, whose carriers hold it back, so the barriers are less sure. The edges are read just behind the relaxed atoms.", "The joined cell has rearranged, moving an atom of Zn in Zn₂V₂O₇ by 1.7 Å and an atom of Pr in Pr by 1.5 Å, and another search could end elsewhere.", "The crystals have begun to react or mix, and the values include that. These atoms have lost at least half of their shortest bonds to their own crystal, and are bonded to the other: 1 O of Zn₂V₂O₇ (from V to Pr).", "Alone, the slab of Pr has rearranged, moving an atom of Pr by 1.5 Å. Its bare levels are that slab's, and the work is measured against it.", "In the joined cell, through much of the slab of Pr, some distances between neighbours have changed by about 0.5 Å beyond any strain, so it may no longer have the structure that is named."]}, "run_times": ["structure search with the learned potential PET-MAD and D3 (160 atoms): 697 s on 16 vCPUs (Intel Xeon).", "r²SCAN+rVV10 potentials and edges of a bulk crystal in our DFT code (11 atoms): 6 s on 16 vCPUs (AMD EPYC).", "HSE06 band edges of a bulk crystal in our DFT code (11 atoms): 8 s on 16 vCPUs (AMD EPYC).", "r²SCAN+rVV10 relaxation of a slab in our DFT code, 3 runs (132 to 160 atoms): 249 to 2,661 s each on 16 vCPUs (AMD EPYC).", "r²SCAN+rVV10 single point of a slab in our DFT code (160 atoms): 462 s on 60 vCPUs (Intel Xeon).", "r²SCAN+rVV10 single point of a slab in our DFT code (132 atoms): 295 s on 16 vCPUs (Intel Xeon).", "r²SCAN+rVV10 relaxation of a slab in our DFT code (28 atoms): 480 s on 16 vCPUs (AMD EPYC).", "r²SCAN+rVV10 single point of a slab in our DFT code (28 atoms): 131 s on 16 vCPUs (AMD EPYC)."]}